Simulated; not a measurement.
{"series": "The cleavage of wurtzite crystals on (1 1 -2 2)", "what_changes": "the crystal", "about": "These values are gathered from the members' own records, and the series may have further members that aren't given here. A pair of members is compared in the methods that have both. The methods disagree on it if two put it in opposite orders, each by more than any stated margin, and it's otherwise too close to tell if one is within that margin. Signs are counted likewise. A percentage is null where the mean size is within the margin. Agreement between methods doesn't show that they're right.", "quantities": [{"quantity": "the lowest relaxed work of separation, in J/m²", "methods_and_checks": ["The work of separation is the energy to part the crystal at a cut, per unit area, and so is the sum of the two new faces' energies. The rigid one moves the two sides apart with no atom relaxed, and the traction is its slope with the opening. r²SCAN relaxed a member in VASP 6.6.1 (a patched build), and any other functional is a single point on its structures, strained to its own lattice but for HSE06 and r²SCAN+rVV10. On the cases calculated so far, the main method missed its check against published measurements, most of them taken from abstracts or at second hand: Griffith's toughness was off by 31% (0.18 MPa√m) at the median of 37 measured planes of brittle crystals, and too low in 25, and the order was right in 92% of the pairs whose measurements differ by over 30%. The plane of lowest toughness was one that is seen to cleave most readily in 36 of 47 crystals."], "members": [{"member": "AlN", "note": "No wider cell was searched. The clean slab's relaxation reaches its held middle, whose bonds changed by up to 1.3% and whose forces reach 0.7 eV/Å. So a thicker slab may give a lower work. The clean slab relaxed without the dipole correction, though its faces' levels differ by 1.5 eV. With it its ions would move a little, and those levels with them. The cut's two faces differ, and charge or a field can pass between them through so thin a slab. The work may then depend on its thickness. The rigid cut has no gap, as is usual for a polar cut, whose work may be much lower with a stepped cut in a larger cell than was searched.", "r2SCAN": 7.62, "PBEsol": 7.27, "r2SCAN+rVV10": 8.02, "HSE06": 7.57}, {"member": "GaN", "note": "No wider cell was searched. HSE06 gave no result. Our computing time ended before its runs did. The cut's two faces differ, and charge or a field can pass between them through so thin a slab. The work may then depend on its thickness. The rigid cut has no gap, as is usual for a polar cut, whose work may be much lower with a stepped cut in a larger cell than was searched.", "r2SCAN": 6.19, "PBEsol": 5.98, "r2SCAN+rVV10": 6.63}], "agreement": {"margin": 0.03, "all methods": {"on_each_member's_sign": {"agree": 2, "disagree": 0}, "on_each_pair's_order": {"agree": 1, "disagree": 0}}, "PBEsol against r2SCAN": {"on_each_member's_sign": {"agree": 2, "disagree": 0}, "on_each_pair's_order": {"agree": 1, "disagree": 0}, "mean_difference": -0.28, "mean_absolute_difference_as_percent_of_the_mean_size": 4.1, "mean_absolute_difference_in_changes_between_members_as_percent_of_their_mean_size": 9.8}, "r2SCAN+rVV10 against r2SCAN": {"on_each_member's_sign": {"agree": 2, "disagree": 0}, "on_each_pair's_order": {"agree": 1, "disagree": 0}, "mean_difference": 0.42, "mean_absolute_difference_as_percent_of_the_mean_size": 6.1, "mean_absolute_difference_in_changes_between_members_as_percent_of_their_mean_size": 2.8}}}, {"quantity": "the rigid work of separation, in J/m²", "methods_and_checks": ["The work of separation is the energy to part the crystal at a cut, per unit area, and so is the sum of the two new faces' energies. The rigid one moves the two sides apart with no atom relaxed, and the traction is its slope with the opening. r²SCAN relaxed a member in VASP 6.6.1 (a patched build), and any other functional is a single point on its structures, strained to its own lattice but for HSE06 and r²SCAN+rVV10. On the cases calculated so far, the main method missed its check against published measurements, most of them taken from abstracts or at second hand: Griffith's toughness was off by 31% (0.18 MPa√m) at the median of 37 measured planes of brittle crystals, and too low in 25, and the order was right in 92% of the pairs whose measurements differ by over 30%. The plane of lowest toughness was one that is seen to cleave most readily in 36 of 47 crystals."], "members": [{"member": "AlN", "note": "No wider cell was searched. The clean slab's relaxation reaches its held middle, whose bonds changed by up to 1.3% and whose forces reach 0.7 eV/Å. So a thicker slab may give a lower work. The clean slab relaxed without the dipole correction, though its faces' levels differ by 1.5 eV. With it its ions would move a little, and those levels with them. The cut's two faces differ, and charge or a field can pass between them through so thin a slab. The work may then depend on its thickness. The rigid cut has no gap, as is usual for a polar cut, whose work may be much lower with a stepped cut in a larger cell than was searched.", "r2SCAN": 8.88, "PBEsol": 8.58, "r2SCAN+rVV10": 9.27}, {"member": "GaN", "note": "No wider cell was searched. HSE06 gave no result. Our computing time ended before its runs did. The cut's two faces differ, and charge or a field can pass between them through so thin a slab. The work may then depend on its thickness. The rigid cut has no gap, as is usual for a polar cut, whose work may be much lower with a stepped cut in a larger cell than was searched.", "r2SCAN": 6.91, "PBEsol": 6.82, "r2SCAN+rVV10": 7.37}], "agreement": {"margin": 0.03, "all methods": {"on_each_member's_sign": {"agree": 2, "disagree": 0}, "on_each_pair's_order": {"agree": 1, "disagree": 0}}, "PBEsol against r2SCAN": {"on_each_member's_sign": {"agree": 2, "disagree": 0}, "on_each_pair's_order": {"agree": 1, "disagree": 0}, "mean_difference": -0.195, "mean_absolute_difference_as_percent_of_the_mean_size": 2.5, "mean_absolute_difference_in_changes_between_members_as_percent_of_their_mean_size": 10.7}, "r2SCAN+rVV10 against r2SCAN": {"on_each_member's_sign": {"agree": 2, "disagree": 0}, "on_each_pair's_order": {"agree": 1, "disagree": 0}, "mean_difference": 0.425, "mean_absolute_difference_as_percent_of_the_mean_size": 5.4, "mean_absolute_difference_in_changes_between_members_as_percent_of_their_mean_size": 3.6}}}, {"quantity": "the peak of the rigid traction, in GPa", "methods_and_checks": ["The work of separation is the energy to part the crystal at a cut, per unit area, and so is the sum of the two new faces' energies. The rigid one moves the two sides apart with no atom relaxed, and the traction is its slope with the opening. r²SCAN relaxed a member in VASP 6.6.1 (a patched build), and any other functional is a single point on its structures, strained to its own lattice but for HSE06 and r²SCAN+rVV10. On the cases calculated so far, the main method missed its check against published measurements, most of them taken from abstracts or at second hand: Griffith's toughness was off by 31% (0.18 MPa√m) at the median of 37 measured planes of brittle crystals, and too low in 25, and the order was right in 92% of the pairs whose measurements differ by over 30%. The plane of lowest toughness was one that is seen to cleave most readily in 36 of 47 crystals."], "members": [{"member": "AlN", "note": "No wider cell was searched. The clean slab's relaxation reaches its held middle, whose bonds changed by up to 1.3% and whose forces reach 0.7 eV/Å. So a thicker slab may give a lower work. The clean slab relaxed without the dipole correction, though its faces' levels differ by 1.5 eV. With it its ions would move a little, and those levels with them. The cut's two faces differ, and charge or a field can pass between them through so thin a slab. The work may then depend on its thickness. The rigid cut has no gap, as is usual for a polar cut, whose work may be much lower with a stepped cut in a larger cell than was searched.", "r2SCAN": 60.2, "PBEsol": 56.2, "r2SCAN+rVV10": 60.8}, {"member": "GaN", "note": "No wider cell was searched. HSE06 gave no result. Our computing time ended before its runs did. The cut's two faces differ, and charge or a field can pass between them through so thin a slab. The work may then depend on its thickness. The rigid cut has no gap, as is usual for a polar cut, whose work may be much lower with a stepped cut in a larger cell than was searched.", "r2SCAN": 49.9, "PBEsol": 47.6, "r2SCAN+rVV10": 50.8}], "agreement": {"margin": 0.3, "all methods": {"on_each_member's_sign": {"agree": 2, "disagree": 0}, "on_each_pair's_order": {"agree": 1, "disagree": 0}}, "PBEsol against r2SCAN": {"on_each_member's_sign": {"agree": 2, "disagree": 0}, "on_each_pair's_order": {"agree": 1, "disagree": 0}, "mean_difference": -3.15, "mean_absolute_difference_as_percent_of_the_mean_size": 5.7, "mean_absolute_difference_in_changes_between_members_as_percent_of_their_mean_size": 16.5}, "r2SCAN+rVV10 against r2SCAN": {"on_each_member's_sign": {"agree": 2, "disagree": 0}, "on_each_pair's_order": {"agree": 1, "disagree": 0}, "mean_difference": 0.75, "mean_absolute_difference_as_percent_of_the_mean_size": 1.4, "mean_absolute_difference_in_changes_between_members_as_percent_of_their_mean_size": 2.9}}}, {"quantity": "Griffith's toughness at its least, in MPa√m", "methods_and_checks": ["The work of separation is the energy to part the crystal at a cut, per unit area, and so is the sum of the two new faces' energies. The rigid one moves the two sides apart with no atom relaxed, and the traction is its slope with the opening. r²SCAN relaxed a member in VASP 6.6.1 (a patched build), and any other functional is a single point on its structures, strained to its own lattice but for HSE06 and r²SCAN+rVV10. On the cases calculated so far, the main method missed its check against published measurements, most of them taken from abstracts or at second hand: Griffith's toughness was off by 31% (0.18 MPa√m) at the median of 37 measured planes of brittle crystals, and too low in 25, and the order was right in 92% of the pairs whose measurements differ by over 30%. The plane of lowest toughness was one that is seen to cleave most readily in 36 of 47 crystals."], "members": [{"member": "AlN", "note": "No wider cell was searched. The clean slab's relaxation reaches its held middle, whose bonds changed by up to 1.3% and whose forces reach 0.7 eV/Å. So a thicker slab may give a lower work. The clean slab relaxed without the dipole correction, though its faces' levels differ by 1.5 eV. With it its ions would move a little, and those levels with them. The cut's two faces differ, and charge or a field can pass between them through so thin a slab. The work may then depend on its thickness. The rigid cut has no gap, as is usual for a polar cut, whose work may be much lower with a stepped cut in a larger cell than was searched.", "r2SCAN": 1.63}, {"member": "GaN", "note": "No wider cell was searched. HSE06 gave no result. Our computing time ended before its runs did. The cut's two faces differ, and charge or a field can pass between them through so thin a slab. The work may then depend on its thickness. The rigid cut has no gap, as is usual for a polar cut, whose work may be much lower with a stepped cut in a larger cell than was searched.", "r2SCAN": 1.35}]}]}